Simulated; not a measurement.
{"formula": "Ba2Ni5Ga4", "space_group": "Fmmm", "property": "Bader charges", "method": {"name": "r²SCAN, with Bader's analysis of the density", "program": "our DFT code", "known_error": "In our tests on over 100 crystals, our DFT code's and VASP's mean charges of an element differed by 0.01 e in the median, and by about 0.3 e at most, in perchlorates, where our DFT code's match a calculation with all the electrons."}, "notes": ["A Bader charge is not an oxidation state: in a salt it's usually smaller, and in an alloy it also counts how the atoms share the space.", "Our own script averages the atoms' charges, and gives any maximum of the density on a bond between two like atoms of a non-metal or metalloid to those atoms.", "Electrons between the atoms, as in an electride, count as an atom's unless the density has a maximum there."], "caution": "The crystal's structure or ground state is in some doubt; see the notes after the results.", "values": {"mean_charges_e": {"Ba": 1.21, "Ni": -0.44, "Ga": -0.05}, "mean_basin_volumes_Å3": {"Ba": 25.0, "Ni": 16.5, "Ga": 17.2}}, "structure": {"cell": {"a": 5.558, "b": 10.243, "c": 14.145}, "sites": [["Ba", "8i", 0, 0, 0.3623], ["Ni", "4a", 0, 0, 0], ["Ni", "8e", 0.25, 0.25, 0], ["Ni", "8f", 0.25, 0.25, 0.25], ["Ga", "16m", 0, 0.1681, 0.1249]], "relaxed_in": "r²SCAN", "starting_structure": "a guess, made by putting other elements into a known structure and scaling its cell"}, "ground_state": {"method": "r²SCAN", "program": "our DFT code", "energy_above_hull_meV_per_atom": 75, "magnetic_order": "ferromagnetic", "kind_of_order_is_decided_in_this_method": false}, "notes_on_the_results": {"notes": ["The remaining notes are on the crystal's structure and ground state.", "The magnetic order is undecided, since the lowest states are too close to rank with confidence. DFT often gives a metal weak moments that the real one lacks, so this one's may not be real."]}, "run_times": {"this_property": ["Our DFT code, r²SCAN single point with Bader charges (11 atoms, 480 k-points, spin-polarised): 69 s on 16 vCPUs (AMD EPYC)."]}}